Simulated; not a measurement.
{"material": "I4₁/a SrAu₂O₄(100) on P6₃mc GaN(10-10)", "family": "junctions of semiconductors and insulators", "design": {"substrate": "GaN", "film": "SrAu2O4", "fit": 1}, "method": "One abrupt interface between two stoichiometric slabs in vacuum, at 0 K, with the film strained to the substrate. Indices are on the axes of each space group's standard setting. Each crystal was relaxed beforehand in r²SCAN+rVV10 in VASP. The learned potential PET-MAD ranked its faces and endings, and with D3 chose the arrangement, and but for magnetic metals and some other magnets set the film's thinning and inner displacements and each slab's far face, which DFT holds as they are. r²SCAN+rVV10 in our DFT code (PAW, 480 eV, dipole correction) relaxed up to 6 Å on each side of the interface, and the same atoms of each slab alone, for up to three pairs of endings. The values are those of the pair with the highest work of separation less the cost of its two cuts, which is the potential's less what the bare slabs gain in DFT. Band edges are those of the unstrained bulk crystals in HSE06, plus any spin–orbit shift from r²SCAN in VASP, lined up by the atoms' potentials in each slab's middle, and followed to the interface along any field there.", "check_against_measurements": {"summary": "The valence offsets were compared with published measurements on 103 pairs, whatever face was measured, and the conduction offsets on 40, many of them derived from measured gaps. They were 0.91 and 0.93 eV off (root mean square). Half of the valence offsets were within 0.38 eV, but 19 missed by over 1 eV, and the worst by 3.9 eV. Sorted afterwards, those with a face that is said to be made neutral by a partly filled plane, or with a warning of a field, did no better than predicting no change, and those with a gap of over 6 eV were about 1.2 eV off. The work and the dipole are unchecked. About a fifth of the library was added after this comparison: most of its magnets, ordered alloys and semimetals, every crystal of over 24 atoms, and those with Pr, Nd or a noble gas.", "properties": {"valence offset": {"bar": "missed, with a mean error in a change of 0.92 eV, against a bar of 0.35 and 1.76 for predicting no change", "least_change_taken_as_resolved": "0.95 eV"}, "conduction offset": {"bar": "missed, with a mean error in a change of 0.70 eV, against a bar of 0.35 and 1.42 for predicting no change", "least_change_taken_as_resolved": "0.95 eV"}}}, "known_limit": "Our DFT code often warns that a k-mesh, which is shifted off Γ, lacks the crystal's symmetry. For 107 bulk crystals with that warning, the HSE06 gaps were within 0.1 eV of VASP's. Its effect on the slabs is untested.", "warnings": ["Nothing tests how far the two crystals would react in time, or whether this interface could be grown. Other faces, endings or oxygen contents can give very different values."], "caution": "Some of these results are doubtful; see the notes after them.", "substrate": {"formula": "GaN", "space_group": "P6_3mc", "lattice_lengths_A": [3.182, 3.182, 5.183], "face": "(10-10)", "cells_in_the_ending": 1, "outer_planes_before_relaxing": "GaN, GaN at 0.9 Å, GaN at 2.8 Å", "on_the_relaxed_bare_face": "each element's outermost atom lies at a depth of 0.0 Å for N and 0.2 Å for Ga", "hse06_gap_eV": 3.2, "r2scan_rvv10_gap_without_spin_orbit_coupling_eV": 2.32, "spin_orbit_coupling_included": true, "bare_ionisation_energy_eV": 6.54, "bare_electron_affinity_eV": 3.34}, "film": {"formula": "SrAu2O4", "space_group": "I4_1/a", "lattice_lengths_A": [6.176, 6.176, 10.201], "face": "(100)", "cells_in_the_ending": 1, "outer_planes_before_relaxing": "AuO, O at 0.4 Å, O₂ at 0.8 Å, Sr₂Au₂ at 1.7 Å (the cut goes through a plane of Au₂O₂, and leaves it partly filled, with AuO)", "on_the_relaxed_bare_face": "each element's outermost atom lies at a depth of 0.0 Å for O, 0.3 Å for Au and 1.6 Å for Sr", "note": "The lattice lengths are the unstrained crystal's, and the bare levels the strained film's.", "hse06_gap_eV": 3.13, "r2scan_rvv10_gap_without_spin_orbit_coupling_eV": 1.93, "spin_orbit_coupling_included": true, "bare_ionisation_energy_eV": 7.31, "bare_electron_affinity_eV": 4.18}, "fit": "1 cell of SrAu₂O₄(100) on 4 of GaN(10-10), with [010] along [1-210], in 66.0 Å² and 196 atoms; the film is strained by +3.1% and +1.6% in the plane and −2.2% along its normal", "values": {"valence_offset_eV": -0.25, "conduction_offset_eV": -0.32, "work_of_separation_J_per_m2": 2.18, "shortest_distance_across_A": 1.49, "interface_dipole_eV": 0.52, "alignment": "staggered (type II), with the lower conduction edge in SrAu₂O₄ and the higher valence edge in GaN"}, "standard_errors": {}, "definitions": {"valence_offset_eV": "The film's valence edge less the substrate's.", "conduction_offset_eV": "The film's conduction edge less the substrate's.", "work_of_separation_J_per_m2": "The energy to part the interface into two relaxed slabs, with the film still strained.", "shortest_distance_across_A": "The shortest distance between an atom of the substrate and one of the film.", "interface_dipole_eV": "How far joining raises the film's levels against the substrate's, from where a common vacuum level puts them."}, "search": ["the learned potential PET-MAD, with D3's dispersion, relaxed 32 placings, and has a work of separation of 2.16 J/m² for this one", "GaN ends, before relaxing and in one cell of its face, in GaN, GaN at 0.9 Å, GaN at 2.8 Å", "SrAu₂O₄ ends, before relaxing and in one cell of its face, in AuO, O at 0.4 Å, O₂ at 0.8 Å, Sr₂Au₂ at 1.7 Å (the cut goes through a plane of Au₂O₂, and leaves it partly filled, with AuO)"], "other_endings": [], "bonding": "shortest distance across 1.49 Å (O–N, the film's atom first); contacts within 1.17 times their covalent radii and 0.7 Å of both atoms' shortest: O–N 3.0 per nm² at 1.49–1.50 Å, O–Ga 3.0 per nm² at 1.83–1.89 Å, Au–Ga 4.5 per nm² at 2.50–2.92 Å, Sr–N 3.0 per nm² at 2.96–3.08 Å, Sr–Ga 1.5 per nm² at 3.51 Å", "structure": {"cell_A": [[6.365, 0.0, 0.0], [0.0, 10.366, 0.0], [0.0, 0.0, 50.4]], "symbols": "Ga N Ga N Ga N Ga N Ga N Ga N Ga N Ga N Ga N Ga N Ga N Ga N Ga N Ga N Ga N Ga N Ga N Ga N Ga N Ga N Ga N Ga N Ga N Ga N Ga N Ga N Ga N Ga N Ga N Ga N Ga N Ga N Ga N Ga N Ga N Ga N Ga N Ga N Ga N Ga N Ga N Ga N Ga N Ga N Ga N Ga N Ga N Ga N Ga N Ga N Ga N Ga N Ga N Ga N Ga N Ga N O Au O O O Sr Sr Au Au O O O O Au Au O O O O Sr Sr Au Au O O O O Au Au O O O O Sr Sr Au Au O O O O Au Au O O O O Sr Sr Au Au O O O O Au Au O O O O Sr Sr Au Au O O O O Au Au O O O O Sr Sr Au Au O O O Au O", "substrate_atoms": 112, "positions_from_the_learned_potential_A": [[3.18, 5.01, 7.04], [3.18, 3.22, 6.77], [1.59, 2.61, 7.58], [1.59, 0.66, 7.65], [1.59, 5.16, 9.55], [1.59, 3.22, 9.5], [0.0, 2.61, 10.41], [6.36, 0.65, 10.42], [3.18, 5.18, 12.25], [3.18, 3.23, 12.25], [1.59, 2.59, 13.17], [1.59, 0.64, 13.17], [1.59, 5.18, 15.01], [1.59, 3.23, 15.01], [0.0, 2.59, 15.93], [0.0, 0.64, 15.93], [3.18, 5.18, 17.77], [3.18, 3.23, 17.77], [1.59, 2.59, 18.69], [1.59, 0.64, 18.69], [1.61, 5.18, 20.53], [1.6, 3.23, 20.52], [0.0, 2.61, 21.44], [6.36, 0.66, 21.43], [3.2, 5.2, 23.37], [3.18, 3.25, 23.29], [1.59, 2.7, 24.25], [1.59, 0.69, 24.12], [3.18, 10.2, 7.04], [3.18, 8.41, 6.77], [1.59, 7.79, 7.58], [1.59, 5.84, 7.65], [1.59, 10.35, 9.55], [1.59, 8.41, 9.5], [0.0, 7.79, 10.41], [6.36, 5.83, 10.42], [3.18, 10.37, 12.25], [3.18, 8.41, 12.25], [1.59, 7.77, 13.17], [1.59, 5.82, 13.17], [1.59, 10.37, 15.01], [1.59, 8.41, 15.01], [0.0, 7.77, 15.93], [0.0, 5.82, 15.93], [3.18, 10.37, 17.77], [3.18, 8.41, 17.77], [1.59, 7.77, 18.69], [1.59, 5.82, 18.69], [1.59, 0.01, 20.51], [1.61, 8.43, 20.51], [0.01, 7.75, 21.35], [6.36, 5.81, 21.4], [3.17, 10.35, 23.26], [3.17, 8.42, 23.35], [1.54, 7.59, 24.13], [1.59, 5.72, 24.17], [6.36, 5.01, 7.04], [0.0, 3.22, 6.77], [4.78, 2.61, 7.58], [4.77, 0.66, 7.65], [4.77, 5.16, 9.55], [4.77, 3.22, 9.5], [3.18, 2.61, 10.41], [3.18, 0.65, 10.42], [6.36, 5.18, 12.25], [6.36, 3.23, 12.25], [4.77, 2.59, 13.17], [4.77, 0.64, 13.17], [4.77, 5.18, 15.01], [4.77, 3.23, 15.01], [3.18, 2.59, 15.93], [3.18, 0.64, 15.93], [6.36, 5.18, 17.77], [6.36, 3.23, 17.77], [4.77, 2.59, 18.69], [4.77, 0.64, 18.69], [4.77, 5.18, 20.52], [4.77, 3.22, 20.53], [3.18, 2.61, 21.46], [3.18, 0.64, 21.45], [0.02, 5.2, 23.27], [0.01, 3.24, 23.28], [4.78, 2.74, 24.21], [4.76, 0.73, 24.13], [6.36, 10.2, 7.04], [0.0, 8.41, 6.77], [4.78, 7.79, 7.58], [4.77, 5.84, 7.65], [4.77, 10.35, 9.55], [4.77, 8.41, 9.5], [3.18, 7.79, 10.41], [3.18, 5.83, 10.42], [6.36, 10.37, 12.25], [6.36, 8.41, 12.25], [4.77, 7.77, 13.17], [4.77, 5.82, 13.17], [4.77, 10.37, 15.01], [4.77, 8.41, 15.01], [3.18, 7.77, 15.93], [3.18, 5.82, 15.93], [6.36, 10.37, 17.77], [6.36, 8.41, 17.77], [4.77, 7.77, 18.69], [4.77, 5.82, 18.69], [4.77, 0.01, 20.51], [4.76, 8.42, 20.52], [3.18, 7.76, 21.44], [3.19, 5.82, 21.45], [0.01, 10.35, 23.23], [0.04, 8.42, 23.15], [4.83, 7.68, 23.99], [4.82, 5.84, 24.21], [3.67, 5.97, 43.63], [2.59, 4.34, 43.4], [1.86, 2.53, 43.21], [0.89, 5.28, 42.97], [3.93, 8.73, 42.64], [2.7, 0.37, 42.06], [6.16, 3.19, 41.98], [4.35, 6.93, 42.02], [1.16, 6.96, 41.96], [1.3, 8.77, 41.12], [4.68, 5.11, 41.12], [3.85, 2.55, 40.78], [0.53, 0.97, 40.76], [5.92, 9.55, 40.56], [2.92, 4.33, 40.52], [1.99, 6.1, 40.26], [5.06, 7.75, 40.31], [4.17, 0.0, 39.97], [1.13, 3.55, 39.93], [6.04, 5.69, 39.02], [2.86, 8.25, 39.06], [1.27, 1.76, 39.04], [4.45, 1.76, 39.04], [4.66, 3.55, 38.12], [1.48, 10.34, 38.12], [0.66, 7.76, 37.75], [3.84, 6.13, 37.74], [2.89, 4.35, 37.53], [6.08, 9.53, 37.53], [5.14, 0.94, 37.32], [1.95, 2.58, 37.32], [1.13, 5.16, 36.95], [4.31, 8.73, 36.95], [2.9, 0.48, 36.02], [6.08, 3.04, 36.02], [4.49, 6.95, 36.02], [1.31, 6.94, 36.02], [1.48, 8.73, 35.1], [4.66, 5.16, 35.1], [3.84, 2.57, 34.73], [0.65, 0.95, 34.72], [6.08, 9.54, 34.51], [2.9, 4.35, 34.51], [1.96, 6.13, 34.3], [5.13, 7.76, 34.3], [4.31, 10.34, 33.93], [1.13, 3.55, 33.92], [6.08, 5.66, 33.0], [2.89, 8.22, 33.0], [1.3, 1.76, 33.0], [4.49, 1.76, 33.0], [4.66, 3.55, 32.08], [1.48, 10.34, 32.08], [0.66, 7.76, 31.71], [3.84, 6.13, 31.7], [2.89, 4.35, 31.49], [6.08, 9.53, 31.49], [5.14, 0.94, 31.28], [1.95, 2.58, 31.28], [1.15, 5.17, 30.88], [4.33, 8.7, 30.93], [2.87, 0.56, 30.07], [6.17, 3.04, 29.93], [4.56, 6.92, 29.99], [1.36, 6.96, 29.99], [1.57, 8.78, 29.13], [4.78, 5.19, 28.96], [3.96, 2.65, 28.66], [0.75, 0.99, 28.65], [6.18, 9.59, 28.59], [3.02, 4.42, 28.38], [2.08, 6.19, 28.24], [5.28, 7.75, 28.31], [4.33, 10.31, 28.15], [1.23, 3.69, 27.77], [6.32, 5.55, 26.74], [3.01, 8.34, 27.24], [1.35, 2.04, 26.64], [4.44, 1.61, 27.06], [4.76, 3.25, 25.97], [1.58, 0.33, 25.55], [1.03, 7.79, 25.93], [5.92, 9.12, 25.86], [4.57, 0.24, 25.51]], "relaxed_positions_A": [[3.18, 5.01, 7.04], [3.18, 3.22, 6.77], [1.59, 2.61, 7.58], [1.59, 0.66, 7.65], [1.59, 5.16, 9.55], [1.59, 3.22, 9.5], [0.0, 2.61, 10.41], [6.36, 0.65, 10.42], [3.18, 5.18, 12.25], [3.18, 3.23, 12.25], [1.59, 2.59, 13.17], [1.59, 0.64, 13.17], [1.59, 5.18, 15.01], [1.59, 3.23, 15.01], [0.0, 2.59, 15.93], [0.0, 0.64, 15.93], [3.18, 5.18, 17.77], [3.18, 3.23, 17.77], [1.59, 2.59, 18.69], [1.59, 0.64, 18.69], [1.61, 5.18, 20.53], [1.6, 3.22, 20.52], [0.0, 2.61, 21.44], [6.36, 0.65, 21.43], [3.21, 5.2, 23.38], [3.18, 3.24, 23.29], [1.6, 2.69, 24.24], [1.59, 0.69, 24.11], [3.18, 10.2, 7.04], [3.18, 8.41, 6.77], [1.59, 7.79, 7.58], [1.59, 5.84, 7.65], [1.59, 10.35, 9.55], [1.59, 8.41, 9.5], [0.0, 7.79, 10.41], [6.36, 5.83, 10.42], [3.18, 10.37, 12.25], [3.18, 8.41, 12.25], [1.59, 7.77, 13.17], [1.59, 5.82, 13.17], [1.59, 10.37, 15.01], [1.59, 8.41, 15.01], [0.0, 7.77, 15.93], [0.0, 5.82, 15.93], [3.18, 10.37, 17.77], [3.18, 8.41, 17.77], [1.59, 7.77, 18.69], [1.59, 5.82, 18.69], [1.59, 0.0, 20.51], [1.61, 8.42, 20.51], [0.01, 7.74, 21.35], [6.37, 5.81, 21.4], [3.17, 10.35, 23.27], [3.17, 8.41, 23.35], [1.55, 7.59, 24.13], [1.59, 5.72, 24.17], [6.36, 5.01, 7.04], [0.0, 3.22, 6.77], [4.78, 2.61, 7.58], [4.77, 0.66, 7.65], [4.77, 5.16, 9.55], [4.77, 3.22, 9.5], [3.18, 2.61, 10.41], [3.18, 0.65, 10.42], [6.36, 5.18, 12.25], [6.36, 3.23, 12.25], [4.77, 2.59, 13.17], [4.77, 0.64, 13.17], [4.77, 5.18, 15.01], [4.77, 3.23, 15.01], [3.18, 2.59, 15.93], [3.18, 0.64, 15.93], [6.36, 5.18, 17.77], [6.36, 3.23, 17.77], [4.77, 2.59, 18.69], [4.77, 0.64, 18.69], [4.77, 5.18, 20.52], [4.77, 3.22, 20.53], [3.18, 2.6, 21.46], [3.18, 0.64, 21.45], [0.02, 5.2, 23.28], [0.01, 3.24, 23.28], [4.78, 2.73, 24.21], [4.76, 0.73, 24.12], [6.36, 10.2, 7.04], [0.0, 8.41, 6.77], [4.78, 7.79, 7.58], [4.77, 5.84, 7.65], [4.77, 10.35, 9.55], [4.77, 8.41, 9.5], [3.18, 7.79, 10.41], [3.18, 5.83, 10.42], [6.36, 10.37, 12.25], [6.36, 8.41, 12.25], [4.77, 7.77, 13.17], [4.77, 5.82, 13.17], [4.77, 10.37, 15.01], [4.77, 8.41, 15.01], [3.18, 7.77, 15.93], [3.18, 5.82, 15.93], [6.36, 10.37, 17.77], [6.36, 8.41, 17.77], [4.77, 7.77, 18.69], [4.77, 5.82, 18.69], [4.77, 0.0, 20.52], [4.76, 8.42, 20.52], [3.18, 7.75, 21.44], [3.19, 5.82, 21.45], [0.01, 10.34, 23.24], [0.04, 8.41, 23.15], [4.83, 7.67, 24.01], [4.82, 5.84, 24.21], [3.66, 5.98, 43.62], [2.59, 4.35, 43.4], [1.85, 2.54, 43.21], [0.89, 5.29, 42.96], [3.93, 8.73, 42.64], [2.69, 0.38, 42.06], [6.15, 3.2, 41.98], [4.34, 6.94, 42.02], [1.15, 6.97, 41.96], [1.29, 8.78, 41.12], [4.67, 5.12, 41.12], [3.84, 2.56, 40.78], [0.52, 0.98, 40.75], [5.91, 9.56, 40.56], [2.92, 4.33, 40.52], [1.98, 6.11, 40.26], [5.06, 7.76, 40.31], [4.16, 0.01, 39.97], [1.12, 3.56, 39.93], [6.03, 5.7, 39.02], [2.86, 8.26, 39.06], [1.27, 1.76, 39.04], [4.45, 1.76, 39.04], [4.65, 3.55, 38.12], [1.47, 10.35, 38.12], [0.65, 7.76, 37.74], [3.83, 6.14, 37.74], [2.89, 4.36, 37.53], [6.07, 9.54, 37.53], [5.13, 0.95, 37.32], [1.95, 2.58, 37.32], [1.12, 5.17, 36.95], [4.31, 8.74, 36.94], [2.89, 0.49, 36.02], [6.07, 3.05, 36.02], [4.48, 6.95, 36.02], [1.3, 6.95, 36.02], [1.47, 8.74, 35.1], [4.66, 5.17, 35.1], [3.84, 2.58, 34.72], [0.65, 0.95, 34.72], [6.07, 9.54, 34.51], [2.89, 4.36, 34.51], [1.95, 6.13, 34.3], [5.13, 7.77, 34.3], [4.31, 10.35, 33.93], [1.12, 3.56, 33.92], [6.07, 5.67, 33.0], [2.89, 8.23, 33.0], [1.3, 1.77, 33.0], [4.48, 1.77, 33.0], [4.65, 3.55, 32.08], [1.47, 10.35, 32.07], [0.65, 7.76, 31.7], [3.83, 6.14, 31.7], [2.89, 4.36, 31.49], [6.07, 9.54, 31.49], [5.13, 0.95, 31.28], [1.95, 2.58, 31.27], [1.15, 5.18, 30.88], [4.33, 8.7, 30.93], [2.86, 0.57, 30.06], [6.15, 3.05, 29.92], [4.55, 6.93, 29.99], [1.36, 6.97, 29.99], [1.57, 8.79, 29.15], [4.77, 5.2, 28.97], [3.95, 2.67, 28.66], [0.74, 0.99, 28.67], [6.17, 9.59, 28.59], [3.01, 4.43, 28.38], [2.06, 6.2, 28.25], [5.27, 7.76, 28.32], [4.33, 10.32, 28.16], [1.23, 3.68, 27.78], [6.3, 5.58, 26.76], [3.01, 8.37, 27.26], [1.35, 2.04, 26.65], [4.43, 1.62, 27.06], [4.75, 3.25, 25.97], [1.54, 0.35, 25.57], [1.03, 7.81, 25.93], [5.91, 9.13, 25.85], [4.56, 0.24, 25.52]], "largest_force_eV_per_A": 0.021}, "notes_on_the_results": {"warnings": ["Alone, the slab of SrAu₂O₄ has states deep in its gap, as a face that isn't fully reconstructed does. Its bare levels, the dipole and the work may therefore be far from a real surface's, and so may the line-up where the crystals hardly bond.", "The joined cell has next to no gap in r²SCAN, so the offsets depend on how the states there are filled."]}, "run_times": ["structure search with the learned potential PET-MAD and D3 (196 atoms): 501 s on 16 vCPUs (AMD EPYC).", "r²SCAN+rVV10 potentials and edges of a bulk crystal in our DFT code, 2 runs (4 to 14 atoms): 6 to 7 s each on 16 vCPUs (AMD EPYC, Intel Xeon).", "HSE06 band edges of a bulk crystal in our DFT code, 2 runs (4 to 14 atoms): 9 to 14 s each on 16 vCPUs (AMD EPYC, Intel Xeon).", "r²SCAN+rVV10 relaxation of a slab in our DFT code, 3 runs (84 to 196 atoms): 106 to 794 s each on 16 vCPUs (AMD EPYC, Intel Xeon).", "r²SCAN+rVV10 single point of a slab in our DFT code, 3 runs (84 to 196 atoms): 44 to 297 s each on 16 vCPUs (AMD EPYC, Intel Xeon)."]}